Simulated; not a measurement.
{"material": "P6/mmm YSi₂(11-20) on Pnma MoO₃(100)", "family": "metals on semiconductors and insulators", "design": {"substrate": "MoO3", "film": "YSi2 P6/mmm", "fit": 1}, "method": "One abrupt interface between two stoichiometric slabs in vacuum, at 0 K, with the film strained to the substrate. Indices are on the axes of each space group's standard setting. Each crystal was relaxed beforehand in r²SCAN+rVV10 in VASP. The learned potential PET-MAD ranked its faces and endings, and with D3 chose the arrangement, and but for magnetic metals and some other magnets set the film's thinning and inner displacements and each slab's far face, which DFT holds as they are. r²SCAN+rVV10 in our DFT code (PAW, 480 eV, dipole correction) relaxed up to 6 Å on each side of the interface, and the same atoms of each slab alone, for up to three pairs of endings. The values are those of the pair with the highest work of separation less the cost of its two cuts, which is the potential's less what the bare slabs gain in DFT. Band edges are those of the unstrained bulk crystals in HSE06, plus any spin–orbit shift from r²SCAN in VASP, lined up by the atoms' potentials in each slab's middle, and followed to the interface along any field there.", "check_against_measurements": {"summary": "The barriers were compared with published measurements on 249 pairs, whatever face was measured and with a pair's two barriers related by its measured gap, and were 0.45 eV off for electrons and 0.53 for holes (root mean square), with the largest misses on wide gaps. Their differences between two substrates under one metal beat predicting none, though for electrons only narrowly without the gaps of over 5 eV, but those between two metals on one substrate didn't: they were 0.44 eV off against 0.38, though 70% of those measured at 0.2 eV or more had the right sign. The works were compared with those of 62 pairs, mostly from liquid drops on ceramics or glass and then raised by 28% (the median by which the solid metals' calculated surface energies exceed their liquids' measured surface tensions), and were 0.76 J/m² too high on average, most of all on nitrides, SiC and diamond, and their differences were worse than predicting none (1.04 against 0.54 J/m²). The dipole is unchecked. Where two metals' barriers were calculated to differ by 0.65 eV or more, the measured difference was typically a third of that, so a ranking of metals is the calculation's, and may not hold in real contacts. The 25 electron barriers that were calculated at 0.6 eV or less, with 1.5 eV or more for holes, were 0.5 eV too low on average. About a fifth of the library was added after this comparison: most of its magnets, ordered alloys and semimetals, every crystal of over 24 atoms, and those with Pr, Nd or a noble gas. Eleven electron barriers with those metals, seven of them Cr's, were then 0.77 eV off, or 0.43 without Cr on BN, which was 2.2 eV too low. Three more were stopped unfinished.", "properties": {"electron barrier": {"bar": "missed, with an error in a change of substrate of 0.63 eV, against a bar of 0.40 and 1.31 for predicting no change", "least_change_taken_as_resolved": "0.65 eV"}, "hole barrier": {"bar": "missed, with an error in a change of substrate of 0.80 eV, against a bar of 0.40 and 1.71 for predicting no change", "least_change_taken_as_resolved": "0.8 eV"}}, "failed": {"a barrier's change between two metals on one substrate": "an error of 0.44 eV, against a bar of 0.40 and 0.38 for predicting no change", "work of separation": "an error in a change of 1.04 J/m², against a bar of 0.45 and 0.54 for predicting no change"}}, "known_limit": "Against measurements of liquid metals on crystals with a gap, this method's works of separation did worse than predicting no change. They are those of ideal, clean faces, and can be many times the measured ones, above all on diamond, SiC and nitrides.", "warnings": ["Nothing tests how far the two crystals would react in time, or whether this interface could be grown. Other faces, endings or oxygen contents can give very different values."], "caution": "Some of these results are doubtful; see the notes after them.", "substrate": {"formula": "MoO3", "space_group": "Pnma", "lattice_lengths_A": [13.616, 3.687, 3.901], "face": "(100)", "cells_in_the_ending": 1, "outer_planes_before_relaxing": "O, MoO at 1.8 Å, O at 2.2 Å", "on_the_relaxed_bare_face": "each element's outermost atom lies at a depth of 0.0 Å for O and 1.7 Å for Mo", "hse06_gap_eV": 3.2, "r2scan_rvv10_gap_without_spin_orbit_coupling_eV": 2.25, "spin_orbit_coupling_included": true, "bare_ionisation_energy_eV": 9.57, "bare_electron_affinity_eV": 6.37}, "film": {"formula": "YSi2", "space_group": "P6/mmm", "lattice_lengths_A": [4.067, 4.067, 3.975], "face": "(11-20)", "cells_in_the_ending": 1, "outer_planes_before_relaxing": "YSi₂, YSi₂ at 2.0 Å", "on_the_relaxed_bare_face": "each element's outermost atom lies at a depth of 0.0 Å for Si and 0.2 Å for Y", "note": "The lattice lengths are the unstrained crystal's, and the bare levels the strained film's.", "bare_work_function_eV": 3.88}, "fit": "1 cell of YSi₂(11-20) on 2 of MoO₃(100), with [0001] along [001], in 28.8 Å² and 66 atoms; the film is strained by +4.7% and −1.9% in the plane and −2.5% along its normal", "values": {"electron_barrier_eV": 0.08, "hole_barrier_eV": 3.12, "work_of_separation_J_per_m2": 2.29, "shortest_distance_across_A": 1.67, "interface_dipole_eV": -2.57}, "standard_errors": {"electron_barrier_eV": 0.2, "hole_barrier_eV": 0.2, "interface_dipole_eV": 0.2}, "definitions": {"electron_barrier_eV": "The substrate's conduction edge less the Fermi level.", "hole_barrier_eV": "The Fermi level less the substrate's valence edge.", "work_of_separation_J_per_m2": "The energy to part the interface into two relaxed slabs, with the film still strained.", "shortest_distance_across_A": "The shortest distance between an atom of the substrate and one of the film.", "interface_dipole_eV": "How far joining raises the film's levels against the substrate's, from where a common vacuum level puts them.", "standard_errors": "Rough allowances for tied endings, a field in a slab, charge in r²SCAN's bands or a semimetal's gap on the k-mesh. They aren't statistical, and leave out the method's own error."}, "search": ["the learned potential PET-MAD, with D3's dispersion, relaxed 32 placings, and has a work of separation of 2.50 J/m² for this one", "MoO₃ ends, before relaxing and in one cell of its face, in O, MoO at 1.8 Å, O at 2.2 Å", "YSi₂ ends, before relaxing and in one cell of its face, in YSi₂, YSi₂ at 2.0 Å"], "other_endings": [], "bonding": "shortest distance across 1.67 Å (Si–O, the film's atom first); contacts within 1.17 times their covalent radii and 0.7 Å of both atoms' shortest: Si–O 7.0 per nm² at 1.67 Å, Y–O 13.9 per nm² at 2.26–2.49 Å", "structure": {"cell_A": [[0.0, 3.901, 0.0], [-7.374, 0.0, 0.0], [0.0, 0.0, 44.8]], "symbols": "O Mo O O O O Mo O O Mo O O O O Mo O O Mo O O O O Mo O O Mo O O O O Mo O O Mo O O O O Mo O O Mo O O O O Mo O Y Si Si Y Si Si Y Si Si Y Si Si Y Si Si Y Si Si", "substrate_atoms": 48, "positions_from_the_learned_potential_A": [[-2.77, 0.11, 6.72], [-2.77, 0.28, 8.37], [-2.77, 2.02, 8.59], [-0.93, 3.89, 8.91], [-2.77, 0.0, 10.75], [-0.93, 1.88, 11.05], [-0.92, 3.61, 11.28], [-0.92, 3.77, 12.94], [-2.77, 1.82, 13.54], [-2.77, 1.65, 15.2], [-2.77, 3.82, 15.43], [-0.92, 1.95, 15.74], [-2.77, 1.95, 17.56], [-0.92, 0.08, 17.86], [-0.92, 2.25, 18.09], [-0.92, 2.08, 19.75], [-2.77, 0.13, 20.35], [-2.76, 0.16, 22.0], [-2.75, 2.04, 22.28], [-0.88, 0.09, 22.77], [-2.76, 0.06, 24.82], [-0.97, 2.01, 24.97], [-0.87, 0.06, 24.85], [-1.3, 0.06, 26.95], [-6.45, 0.11, 6.72], [-6.45, 0.28, 8.37], [-6.46, 2.02, 8.59], [-4.61, 3.89, 8.91], [-6.46, 0.0, 10.75], [-4.61, 1.88, 11.05], [-4.61, 3.61, 11.28], [-4.61, 3.77, 12.94], [-6.45, 1.82, 13.54], [-6.45, 1.65, 15.2], [-6.45, 3.82, 15.43], [-4.61, 1.95, 15.74], [-6.45, 1.95, 17.56], [-4.61, 0.08, 17.86], [-4.61, 2.25, 18.09], [-4.61, 2.08, 19.75], [-6.45, 0.13, 20.35], [-6.44, 0.26, 22.0], [-6.44, 2.06, 22.26], [-4.62, 0.09, 22.77], [-6.44, 0.06, 24.9], [-4.54, 2.01, 24.97], [-4.64, 0.06, 24.85], [-4.23, 0.05, 26.94], [-6.46, 2.0, 37.84], [-1.48, 0.04, 38.08], [-4.05, 0.04, 38.08], [-2.77, 1.99, 36.06], [-5.19, 0.04, 36.03], [-0.34, 0.05, 36.03], [-6.45, 2.0, 34.05], [-1.57, 0.04, 34.04], [-3.96, 0.05, 34.04], [-2.76, 2.0, 32.06], [-5.24, 0.05, 32.08], [-0.29, 0.04, 32.08], [-6.45, 1.99, 30.22], [-1.54, 0.03, 30.1], [-3.98, 0.06, 30.1], [-2.76, 2.01, 26.4], [-5.31, 3.79, 28.23], [-0.21, 0.19, 28.23]], "relaxed_positions_A": [[-2.77, 0.11, 6.72], [-2.77, 0.28, 8.37], [-2.77, 2.02, 8.59], [-0.93, 3.89, 8.91], [-2.77, 0.0, 10.75], [-0.93, 1.88, 11.05], [-0.92, 3.61, 11.28], [-0.92, 3.77, 12.94], [-2.77, 1.82, 13.54], [-2.77, 1.65, 15.2], [-2.77, 3.82, 15.43], [-0.92, 1.95, 15.74], [-2.77, 1.95, 17.56], [-0.92, 0.08, 17.86], [-0.92, 2.25, 18.09], [-0.92, 2.08, 19.75], [-2.77, 0.13, 20.35], [-2.76, 0.13, 22.0], [-2.76, 2.09, 22.28], [-0.91, 0.14, 22.77], [-2.76, 0.13, 24.77], [-0.96, 2.08, 24.95], [-0.88, 0.13, 24.77], [-1.28, 0.13, 26.9], [-6.45, 0.11, 6.72], [-6.45, 0.28, 8.37], [-6.46, 2.02, 8.59], [-4.61, 3.89, 8.91], [-6.46, 0.0, 10.75], [-4.61, 1.88, 11.05], [-4.61, 3.61, 11.28], [-4.61, 3.77, 12.94], [-6.45, 1.82, 13.54], [-6.45, 1.65, 15.2], [-6.45, 3.82, 15.43], [-4.61, 1.95, 15.74], [-6.45, 1.95, 17.56], [-4.61, 0.08, 17.86], [-4.61, 2.25, 18.09], [-4.61, 2.08, 19.75], [-6.45, 0.13, 20.35], [-6.45, 0.14, 22.0], [-6.45, 2.08, 22.27], [-4.61, 0.14, 22.77], [-6.45, 0.13, 24.8], [-4.56, 2.08, 24.95], [-4.65, 0.13, 24.77], [-4.24, 0.13, 26.9], [-6.46, 2.07, 37.82], [-1.48, 0.11, 38.06], [-4.05, 0.11, 38.06], [-2.76, 2.06, 36.04], [-5.19, 0.11, 36.0], [-0.34, 0.12, 36.01], [-6.45, 2.07, 34.03], [-1.57, 0.11, 34.02], [-3.96, 0.12, 34.01], [-2.76, 2.07, 32.09], [-5.22, 0.12, 32.05], [-0.31, 0.12, 32.05], [-6.45, 2.07, 30.17], [-1.54, 0.12, 30.07], [-3.98, 0.11, 30.07], [-2.76, 2.08, 26.32], [-5.32, 4.03, 28.19], [-0.21, 0.12, 28.19]], "largest_force_eV_per_A": 0.05}, "notes_on_the_results": {"warnings": ["The Fermi level has reached r²SCAN's own conduction band, whose carriers hold it back, so the barriers are less sure. The edges are read just behind the relaxed atoms.", "The joined cell has rearranged, moving an atom of Y in YSi₂ by 1.8 Å, and another search could end elsewhere.", "The crystals have begun to react or mix, and the values include that. These atoms have lost at least half of their shortest bonds to their own crystal, and are bonded to the other: 1 O of MoO₃ (from Mo to Si) and 1 Y of YSi₂ (from Si to O)."]}, "run_times": ["structure search with the learned potential PET-MAD and D3 (66 atoms): 138 s on 16 vCPUs (AMD EPYC).", "r²SCAN+rVV10 potentials and edges of a bulk crystal in our DFT code (16 atoms): 6 s on 16 vCPUs (AMD EPYC).", "HSE06 band edges of a bulk crystal in our DFT code (16 atoms): 13 s on 16 vCPUs (Intel Xeon).", "r²SCAN+rVV10 relaxation of a slab in our DFT code, 3 runs (18 to 66 atoms): 50 to 133 s each on 16 vCPUs (Intel Xeon).", "r²SCAN+rVV10 single point of a slab in our DFT code, 3 runs (18 to 66 atoms): 19 to 69 s each on 16 vCPUs (Intel Xeon)."]}